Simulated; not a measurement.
{"material": "P4₂/nmc HfO₂(001) on P-1 Ca₂V₂O₇(101)", "family": "junctions of semiconductors and insulators", "design": {"substrate": "Ca2V2O7", "film": "HfO2 P4_2/nmc", "fit": 1}, "method": "One abrupt interface between two stoichiometric slabs in vacuum, at 0 K, with the film strained to the substrate. Indices are on the axes of each space group's standard setting. Each crystal was relaxed beforehand in r²SCAN+rVV10 in VASP. The learned potential PET-MAD ranked its faces and endings, and with D3 chose the arrangement, and but for magnetic metals and some other magnets set the film's thinning and inner displacements and each slab's far face, which DFT holds as they are. r²SCAN+rVV10 in our DFT code (PAW, 480 eV, dipole correction) relaxed up to 6 Å on each side of the interface, and the same atoms of each slab alone, for up to three pairs of endings. The values are those of the pair with the highest work of separation less the cost of its two cuts, which is the potential's less what the bare slabs gain in DFT. Band edges are those of the unstrained bulk crystals in HSE06, plus any spin–orbit shift from r²SCAN in VASP, lined up by the atoms' potentials in each slab's middle, and followed to the interface along any field there.", "check_against_measurements": {"summary": "The valence offsets were compared with published measurements on 103 pairs, whatever face was measured, and the conduction offsets on 40, many of them derived from measured gaps. They were 0.91 and 0.93 eV off (root mean square). Half of the valence offsets were within 0.38 eV, but 19 missed by over 1 eV, and the worst by 3.9 eV. Sorted afterwards, those with a face that is said to be made neutral by a partly filled plane, or with a warning of a field, did no better than predicting no change, and those with a gap of over 6 eV were about 1.2 eV off. The work and the dipole are unchecked. About a fifth of the library was added after this comparison: most of its magnets, ordered alloys and semimetals, every crystal of over 24 atoms, and those with Pr, Nd or a noble gas.", "properties": {"valence offset": {"bar": "missed, with a mean error in a change of 0.92 eV, against a bar of 0.35 and 1.76 for predicting no change", "least_change_taken_as_resolved": "0.95 eV"}, "conduction offset": {"bar": "missed, with a mean error in a change of 0.70 eV, against a bar of 0.35 and 1.42 for predicting no change", "least_change_taken_as_resolved": "0.95 eV"}}}, "warnings": ["Nothing tests how far the two crystals would react in time, or whether this interface could be grown. Other faces, endings or oxygen contents can give very different values."], "caution": "Some of these results are doubtful; see the notes after them.", "substrate": {"formula": "Ca2V2O7", "space_group": "P-1", "lattice_lengths_A": [6.649, 6.915, 6.995], "face": "(101)", "cells_in_the_ending": 1, "outer_planes_before_relaxing": "CaO, V at 0.8 Å, O₂ at 1.3 Å, O₂ at 2.0 Å", "on_the_relaxed_bare_face": "each element's outermost atom lies at a depth of 0.0 Å for O, 0.7 Å for Ca and 1.2 Å for V", "hse06_gap_eV": 4.51, "r2scan_rvv10_gap_without_spin_orbit_coupling_eV": 3.19, "spin_orbit_coupling_included": false, "bare_ionisation_energy_eV": 7.4, "bare_electron_affinity_eV": 2.9}, "film": {"formula": "HfO2", "space_group": "P4_2/nmc", "lattice_lengths_A": [3.564, 3.564, 5.152], "face": "(001)", "cells_in_the_ending": 1, "outer_planes_before_relaxing": "O, Hf at 1.0 Å, O at 2.1 Å, O at 2.6 Å", "on_the_relaxed_bare_face": "each element's outermost atom lies at a depth of 0.0 Å for O and 0.9 Å for Hf", "note": "The lattice lengths are the unstrained crystal's, and the bare levels the strained film's.", "hse06_gap_eV": 6.3, "r2scan_rvv10_gap_without_spin_orbit_coupling_eV": 5.16, "spin_orbit_coupling_included": true, "bare_ionisation_energy_eV": 8.88, "bare_electron_affinity_eV": 2.57}, "fit": "4 cells of HfO₂(001) on 1 of Ca₂V₂O₇(101), with [010] along [010], in 49.9 Å² and 172 atoms; the film is strained by +2.3% and −4.0% in the plane and +0.8% along its normal", "values": {"valence_offset_eV": 0.21, "conduction_offset_eV": 2.01, "work_of_separation_J_per_m2": 0.82, "shortest_distance_across_A": 1.86, "interface_dipole_eV": 1.68, "alignment": "staggered (type II), with the lower conduction edge in Ca₂V₂O₇ and the higher valence edge in HfO₂"}, "standard_errors": {}, "definitions": {"valence_offset_eV": "The film's valence edge less the substrate's.", "conduction_offset_eV": "The film's conduction edge less the substrate's.", "work_of_separation_J_per_m2": "The energy to part the interface into two relaxed slabs, with the film still strained.", "shortest_distance_across_A": "The shortest distance between an atom of the substrate and one of the film.", "interface_dipole_eV": "How far joining raises the film's levels against the substrate's, from where a common vacuum level puts them."}, "search": ["the learned potential PET-MAD, with D3's dispersion, relaxed 32 placings, and has a work of separation of 0.85 J/m² for this one", "Ca₂V₂O₇ ends, before relaxing and in one cell of its face, in CaO, V at 0.8 Å, O₂ at 1.3 Å, O₂ at 2.0 Å", "HfO₂ ends, before relaxing and in one cell of its face, in O, Hf at 1.0 Å, O at 2.1 Å, O at 2.6 Å"], "other_endings": [], "bonding": "shortest distance across 1.86 Å (O–V, the film's atom first); contacts within 1.17 times their covalent radii and 0.7 Å of both atoms' shortest: O–V 2.0 per nm² at 1.86 Å, Hf–O 6.0 per nm² at 2.18–2.39 Å, O–Ca 2.0 per nm² at 2.18 Å", "structure": {"cell_A": [[6.915, 0.0, 0.0], [-0.324, 7.218, 0.0], [0.0, 0.0, 56.0]], "symbols": "O Ca V O O O O O Ca O V V O Ca O O O O O O V Ca Ca V O O O O O O Ca O V V O Ca O O O O O O V Ca Ca V O O O O O O Ca O V V O Ca O O O O O O V Ca Ca V O O O O O O Ca O V V O Ca O O O O O V Ca O O Hf O O Hf O O Hf O O Hf O O Hf O O Hf O O Hf O O Hf O O Hf O O Hf O O Hf O O Hf O O Hf O O Hf O O Hf O O Hf O O Hf O O Hf O O Hf O O Hf O O Hf O O Hf O O Hf O O Hf O O Hf O O Hf O O Hf O O Hf O", "substrate_atoms": 88, "positions_from_the_learned_potential_A": [[3.73, 1.12, 6.69], [5.85, 1.22, 7.46], [2.56, 0.86, 7.87], [1.13, 1.81, 7.72], [1.92, 6.48, 8.12], [5.55, 6.73, 8.82], [5.53, 2.96, 8.89], [3.38, 1.23, 9.48], [0.79, 3.17, 9.7], [3.06, 3.96, 9.74], [4.2, 2.74, 9.92], [6.24, 6.68, 10.34], [0.4, 5.37, 10.48], [2.72, 6.16, 10.42], [0.49, 0.95, 10.71], [4.93, 6.44, 11.44], [4.76, 2.65, 11.51], [0.95, 3.08, 12.01], [2.6, 0.37, 12.21], [2.96, 4.83, 12.52], [1.27, 1.34, 12.56], [5.3, 4.5, 12.79], [4.67, 0.89, 13.13], [1.78, 4.04, 13.37], [0.08, 0.57, 13.4], [0.45, 5.01, 13.69], [2.11, 2.29, 13.92], [5.18, 2.8, 14.45], [4.69, 6.18, 14.53], [2.57, 4.4, 15.2], [-0.03, 6.47, 15.42], [2.29, 7.17, 15.47], [3.38, 5.88, 15.63], [5.78, 2.76, 16.04], [-0.04, 1.48, 16.2], [2.28, 2.18, 16.25], [6.6, 4.24, 16.47], [4.47, 2.46, 17.13], [3.99, 5.85, 17.22], [0.14, 6.35, 17.75], [1.8, 3.63, 17.97], [2.5, 0.86, 18.27], [0.47, 4.6, 18.3], [4.82, 0.54, 18.54], [3.86, 4.14, 18.87], [1.3, 0.08, 19.11], [6.19, 3.82, 19.14], [-0.03, 1.05, 19.44], [1.31, 5.55, 19.66], [4.37, 6.05, 20.19], [4.21, 2.21, 20.28], [2.09, 0.44, 20.94], [6.41, 2.5, 21.16], [1.81, 3.2, 21.21], [2.9, 1.92, 21.37], [4.98, 6.01, 21.78], [6.07, 4.73, 21.94], [1.47, 5.43, 21.99], [6.11, 0.27, 22.21], [3.66, 5.72, 22.87], [3.51, 1.88, 22.96], [6.57, 2.38, 23.49], [1.0, 6.88, 23.72], [1.69, 4.11, 24.01], [-0.01, 0.64, 24.04], [4.02, 3.79, 24.28], [3.43, 0.22, 24.52], [0.51, 3.31, 24.85], [5.43, 7.07, 24.91], [6.09, 4.22, 25.35], [0.89, 1.58, 25.36], [4.03, 2.06, 25.98], [3.33, 5.55, 25.83], [1.43, 3.63, 26.68], [5.34, 5.62, 27.11], [0.74, 6.31, 26.96], [2.05, 5.23, 26.95], [4.46, 1.85, 27.61], [5.63, 0.64, 27.76], [0.95, 1.28, 27.6], [4.98, 3.33, 28.44], [3.05, 1.47, 28.47], [2.86, 5.36, 28.4], [5.86, 5.01, 30.34], [0.58, 2.86, 29.21], [6.19, 3.33, 30.14], [2.77, 3.5, 29.53], [5.37, 2.04, 31.0], [1.76, 1.98, 49.31], [3.48, 1.98, 48.31], [3.41, 3.79, 47.4], [1.76, 1.98, 46.66], [1.66, 3.79, 45.71], [3.39, 3.79, 44.67], [1.74, 1.99, 44.09], [3.47, 1.99, 43.04], [3.39, 3.79, 42.03], [1.74, 1.99, 41.49], [1.66, 3.79, 40.48], [3.39, 3.79, 39.41], [1.74, 1.99, 38.92], [3.47, 1.99, 37.85], [3.33, 3.81, 36.89], [1.82, 1.92, 36.21], [1.68, 3.81, 35.33], [3.4, 3.8, 34.33], [1.99, 1.57, 33.44], [3.66, 1.57, 32.31], [3.24, 3.53, 31.66], [5.21, 1.98, 49.31], [0.03, 1.98, 48.31], [-0.05, 3.79, 47.4], [5.21, 1.98, 46.66], [5.12, 3.79, 45.71], [-0.07, 3.79, 44.67], [5.2, 1.99, 44.09], [0.01, 1.99, 43.04], [-0.07, 3.79, 42.03], [5.2, 1.99, 41.49], [5.12, 3.79, 40.48], [-0.07, 3.79, 39.41], [5.2, 1.99, 38.92], [0.01, 1.99, 37.85], [-0.0, 3.78, 36.87], [5.16, 2.03, 36.3], [5.2, 3.76, 35.21], [0.04, 3.22, 34.35], [5.09, 1.72, 33.66], [0.05, 1.73, 32.72], [0.38, 3.52, 31.67], [1.59, 5.59, 49.31], [3.32, 5.59, 48.31], [3.57, 0.18, 47.4], [1.59, 5.59, 46.66], [1.82, 0.18, 45.71], [3.55, 0.19, 44.67], [1.58, 5.6, 44.09], [3.31, 5.6, 43.04], [3.55, 0.19, 42.03], [1.58, 5.6, 41.49], [1.83, 0.18, 40.48], [3.55, 0.18, 39.41], [1.58, 5.6, 38.92], [3.31, 5.6, 37.85], [3.62, 0.17, 36.86], [1.54, 5.63, 36.26], [1.88, 0.17, 35.16], [3.35, 6.85, 34.32], [1.44, 5.34, 33.51], [3.33, 5.27, 32.74], [3.29, 6.93, 31.62], [5.05, 5.59, 49.31], [-0.14, 5.59, 48.31], [0.11, 0.18, 47.4], [5.05, 5.59, 46.66], [5.28, 0.18, 45.71], [0.1, 0.19, 44.67], [5.04, 5.6, 44.09], [-0.15, 5.6, 43.04], [0.1, 0.19, 42.03], [5.04, 5.6, 41.49], [5.28, 0.18, 40.48], [0.1, 0.18, 39.41], [5.04, 5.6, 38.92], [-0.15, 5.6, 37.85], [0.04, 0.2, 36.86], [5.13, 5.54, 36.21], [5.3, 0.22, 35.36], [0.07, 0.12, 34.24], [5.28, 5.13, 33.37], [-0.11, 5.54, 32.22], [0.4, 0.15, 31.57]], "relaxed_positions_A": [[3.73, 1.12, 6.69], [5.85, 1.22, 7.46], [2.56, 0.86, 7.87], [1.13, 1.81, 7.72], [1.92, 6.48, 8.12], [5.55, 6.73, 8.82], [5.53, 2.96, 8.89], [3.38, 1.23, 9.48], [0.79, 3.17, 9.7], [3.06, 3.96, 9.74], [4.2, 2.74, 9.92], [6.24, 6.68, 10.34], [0.4, 5.37, 10.48], [2.72, 6.16, 10.42], [0.49, 0.95, 10.71], [4.93, 6.44, 11.44], [4.76, 2.65, 11.51], [0.95, 3.08, 12.01], [2.6, 0.37, 12.21], [2.96, 4.83, 12.52], [1.27, 1.34, 12.56], [5.3, 4.5, 12.79], [4.67, 0.89, 13.13], [1.78, 4.04, 13.37], [0.08, 0.57, 13.4], [0.45, 5.01, 13.69], [2.11, 2.29, 13.92], [5.18, 2.8, 14.45], [4.69, 6.18, 14.53], [2.57, 4.4, 15.2], [-0.03, 6.47, 15.42], [2.29, 7.17, 15.47], [3.38, 5.88, 15.63], [5.78, 2.76, 16.04], [-0.04, 1.48, 16.2], [2.28, 2.18, 16.25], [6.6, 4.24, 16.47], [4.47, 2.46, 17.13], [3.99, 5.85, 17.22], [0.14, 6.35, 17.75], [1.8, 3.63, 17.97], [2.5, 0.86, 18.27], [0.47, 4.6, 18.3], [4.82, 0.54, 18.54], [3.86, 4.14, 18.87], [1.3, 0.08, 19.11], [6.19, 3.82, 19.14], [-0.03, 1.05, 19.44], [1.31, 5.55, 19.66], [4.37, 6.05, 20.19], [4.21, 2.21, 20.28], [2.09, 0.44, 20.94], [6.41, 2.5, 21.16], [1.81, 3.2, 21.21], [2.9, 1.92, 21.37], [4.98, 6.01, 21.78], [6.07, 4.73, 21.94], [1.47, 5.43, 21.99], [6.11, 0.27, 22.21], [3.66, 5.72, 22.87], [3.51, 1.88, 22.96], [6.57, 2.38, 23.49], [1.0, 6.88, 23.72], [1.69, 4.11, 24.01], [-0.01, 0.64, 24.04], [4.02, 3.79, 24.28], [3.42, 0.22, 24.54], [0.51, 3.31, 24.86], [5.42, 7.07, 24.9], [6.09, 4.23, 25.34], [0.88, 1.58, 25.37], [4.03, 2.07, 25.96], [3.33, 5.55, 25.83], [1.43, 3.63, 26.67], [5.34, 5.61, 27.12], [0.74, 6.31, 26.95], [2.04, 5.22, 26.95], [4.46, 1.85, 27.59], [5.63, 0.63, 27.74], [0.95, 1.28, 27.61], [4.99, 3.33, 28.4], [3.06, 1.46, 28.46], [2.85, 5.35, 28.4], [5.86, 5.0, 30.38], [0.61, 2.9, 29.2], [6.25, 3.33, 30.19], [2.81, 3.49, 29.53], [5.38, 2.05, 31.0], [1.77, 1.98, 49.31], [3.49, 1.98, 48.32], [3.42, 3.79, 47.41], [1.76, 1.98, 46.67], [1.67, 3.79, 45.72], [3.4, 3.79, 44.68], [1.75, 1.99, 44.1], [3.48, 1.99, 43.05], [3.4, 3.79, 42.04], [1.75, 1.99, 41.5], [1.67, 3.79, 40.49], [3.4, 3.79, 39.42], [1.75, 1.99, 38.93], [3.48, 1.99, 37.86], [3.35, 3.81, 36.89], [1.84, 1.92, 36.22], [1.69, 3.81, 35.34], [3.42, 3.78, 34.34], [2.01, 1.56, 33.46], [3.67, 1.56, 32.32], [3.25, 3.52, 31.67], [5.22, 1.98, 49.31], [0.04, 1.98, 48.32], [-0.04, 3.79, 47.41], [5.22, 1.98, 46.67], [5.13, 3.79, 45.72], [-0.06, 3.79, 44.68], [5.21, 1.99, 44.1], [0.02, 1.99, 43.05], [-0.06, 3.79, 42.04], [5.21, 1.99, 41.5], [5.13, 3.79, 40.49], [-0.06, 3.79, 39.42], [5.21, 1.99, 38.93], [0.02, 1.99, 37.86], [0.01, 3.78, 36.87], [5.18, 2.02, 36.31], [5.22, 3.76, 35.23], [0.05, 3.2, 34.36], [5.1, 1.69, 33.66], [0.07, 1.72, 32.75], [0.42, 3.52, 31.68], [1.6, 5.59, 49.31], [3.33, 5.59, 48.32], [3.58, 0.18, 47.41], [1.6, 5.59, 46.67], [1.83, 0.18, 45.72], [3.56, 0.18, 44.68], [1.59, 5.6, 44.1], [3.32, 5.6, 43.05], [3.56, 0.18, 42.04], [1.59, 5.6, 41.5], [1.83, 0.18, 40.49], [3.56, 0.18, 39.42], [1.59, 5.6, 38.93], [3.32, 5.6, 37.86], [3.63, 0.17, 36.86], [1.55, 5.63, 36.26], [1.9, 0.16, 35.18], [3.36, 6.83, 34.34], [1.46, 5.32, 33.52], [3.35, 5.26, 32.75], [3.3, 6.92, 31.63], [5.06, 5.59, 49.31], [-0.13, 5.59, 48.32], [0.12, 0.18, 47.41], [5.06, 5.59, 46.67], [5.29, 0.18, 45.72], [0.11, 0.18, 44.68], [5.05, 5.6, 44.1], [-0.14, 5.6, 43.05], [0.1, 0.18, 42.04], [5.05, 5.6, 41.5], [5.29, 0.18, 40.49], [0.11, 0.18, 39.42], [5.05, 5.6, 38.93], [-0.14, 5.6, 37.86], [0.06, 0.2, 36.86], [5.14, 5.54, 36.22], [5.31, 0.21, 35.37], [0.09, 0.1, 34.24], [5.29, 5.12, 33.38], [-0.09, 5.55, 32.25], [0.42, 0.15, 31.58]], "largest_force_eV_per_A": 0.049}, "notes_on_the_results": {"warnings": ["The joined cell has rearranged, moving an atom of O in Ca₂V₂O₇ by 1.3 Å, and another search could end elsewhere."]}, "run_times": ["structure search with the learned potential PET-MAD and D3 (172 atoms): 543 s on 16 vCPUs (AMD EPYC).", "r²SCAN+rVV10 potentials and edges of a bulk crystal in our DFT code, 2 runs (6 to 22 atoms): 4 to 8 s each on 16 vCPUs (AMD EPYC).", "HSE06 band edges of a bulk crystal in our DFT code (22 atoms): 12 s on 60 vCPUs (AMD EPYC).", "HSE06 band edges of a bulk crystal in our DFT code (6 atoms): 7 s on 16 vCPUs (AMD EPYC).", "r²SCAN+rVV10 relaxation of a slab in our DFT code, 3 runs (84 to 172 atoms): 53 to 360 s each on 16 vCPUs (AMD EPYC).", "r²SCAN+rVV10 single point of a slab in our DFT code, 3 runs (84 to 172 atoms): 74 to 330 s each on 16 vCPUs (AMD EPYC)."]}